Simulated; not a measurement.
{"formula": "TiMo3", "space_group": "P2_1/m", "property": "orbital make-up of the electronic states", "method": {"name": "r²SCAN, with Löwdin's projections of the states", "program": "our DFT code", "known_error": "In our tests on 61 crystals, our DFT code and VASP agreed within 0.05 eV on a centre and 1 point on a share nine times in ten, but another choice of orbitals often changes a share by 10 to 60% of itself, and typically moves a centre by 0.1 eV, or by 0.3 for an early metal's d and 0.7 for a metal's p."}, "notes": ["Our DFT code projects the states on free atoms' orbitals, made orthogonal by Löwdin's method, and our own script averages over energy, so counts and shares are approximate.", "A shell's centre is the mean energy of the middle 80% of its filled states, over all its element's atoms, and its marks are the means around their 10% and 90% points. Its count includes its share of the bonds, so a formally empty shell has one too.", "Energies are from the Fermi level, and states are counted down to −17 eV. A shell may have gaps between its marks, so its centre is a mean and needn't be a level. Weight in a distant band can pull a mark far out, and the centre too.", "Densities of states are of both spins, and are converged to about 5%, except beside narrow peaks and in dips. Those at the Fermi level are averaged over about 0.1 eV, so beside a steep edge they take in its tail.", "The rest of the states lies in shells that aren't named, such as most elements' outer s, or in no orbital, as between the atoms. Most metals' empty p shells aren't projected on, so their neighbours' counts and shares take in part of that weight."], "values": {"filled_shells": {"Ti 3d": {"electrons_per_atom": 2.8, "centre_eV": -1.65, "lower_mark_eV": -3.6, "upper_mark_eV": -0.4}, "Mo 4d": {"electrons_per_atom": 5.3, "centre_eV": -2.3, "lower_mark_eV": -4.0, "upper_mark_eV": -0.7}}, "states_at_the_fermi_level_per_eV_per_atom": 0.58, "mean_states_per_eV_per_atom_in_ranges_from_the_fermi_level": {"−1.5 to 0 eV": 1.16, "−0.3 to 0 eV": 0.71, "0 to 0.3 eV": 0.55, "0 to 1.5 eV": 0.6}, "shares_at_the_fermi_level_percent": {"Mo 4d": 56, "Ti 3d": 25, "the rest": 19}, "states_at_the_fermi_level_per_eV_per_atom_of_its_element": {"Ti 3d": 0.58, "Mo 4d": 0.43}}, "structure": {"cell": {"a": 5.271, "b": 4.436, "c": 5.419, "beta": 99.54}, "sites": [["Ti", "2e", 0.1227, 0.25, 0.1844], ["Mo", "2e", 0.1305, 0.25, 0.6859], ["Mo", "2e", 0.6136, 0.25, 0.9361], ["Mo", "2e", 0.6357, 0.25, 0.4413]], "relaxed_in": "r²SCAN", "starting_structure": "a guess, made by putting other elements into another crystal's structure, and relaxing or resizing it with learned potentials"}, "ground_state": {"method": "r²SCAN", "program": "our DFT code", "energy_above_hull_meV_per_atom": 4, "magnetic_order": "none"}, "notes_on_the_results": {"notes": ["Within 1.5 eV of the Fermi level the density of states, per eV and atom and averaged over about 0.1 eV, is highest (1.46) at −0.85 eV. Within 1.5 eV of the Fermi level it is lowest (0.44) at +0.45 eV."]}, "run_times": {"this_property": ["Our DFT code, r²SCAN single point with density of states (8 atoms, 392 k-points, 2,340-point k-mesh for the density of states): 31 s on 16 vCPUs (AMD EPYC)."]}}